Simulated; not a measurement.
{"series": "Wet etching by F⁻, with 3 further water molecules: SiF₃ bound to an organic group", "what_changes": "the group that leaves", "about": "These values are gathered from the members' own records, and the series may have further members that aren't given here. A pair of members is compared in the methods that have both. The methods disagree on it if two put it in opposite orders, each by more than any stated margin, and it's otherwise too close to tell if one is within that margin. Signs are counted likewise. A percentage is null where the mean size is within the margin. Agreement between methods doesn't show that they're right.", "quantities": [{"quantity": "the free-energy barrier at 25 °C, in kJ/mol, as the largest rise from the separate reactants, their complex or an intermediate", "methods_and_checks": ["Each cluster is a free molecule, whose name gives the bond that breaks after a dash, or as atoms 1 and 2 of its SMILES, and one step's rate isn't a film's etch rate. The functionals' values are def2-TZVPD single points by PySCF 2.15.1, in SMD water unless another continuum is named, on B3LYP-D4's structures, which a learned potential proposed, and with B3LYP-D4's vibrations. Any CCSD(T) is Psi4 1.11's DLPNO, with MP2's correction to the basis limit and ωB97M-V's solvation. The separate reactants are the cluster alone, and the etchant with its waters, each at 1 mol/L but for water, which is pure. Every method's barrier is along the path whose top is the lowest found by ωB97M-V, though it may start from a minimum beside that path, and every method's highest free energy is on that same path, which needn't be the lowest by the other methods. These calculations missed their check against measurements. ωB97M-V's barriers are 13 kJ/mol (17%) off on average for molecules in water, and order 49 of 53 clearly different pairs rightly, but its differences are about as far off as the measured ones are large. Against films' etch rates it's 27 kJ/mol (30%) off for Si, Ge and their compounds, and 44 (54%) too low for metals' oxides. It orders only 24 of 35 clear pairs of films rightly, and wrongly makes nitride faster than silica in dilute HF, and Ge slower than Si in H₂O₂."], "members": [{"member": "SiF₃–CH₃", "note": "Associative.", "ωB97M-V": 126.2, "PBE0-D3(BJ)": 125.4, "r²SCAN-D4": 111.0, "LC-ωPBE-D3(BJ)": 128.9, "CCSD(T)": 135.1, "ωB97M-V in C-PCM": 124.0}, {"member": "SiF₃–C₂H₅", "note": "Associative.", "ωB97M-V": 126.6, "PBE0-D3(BJ)": 126.5, "r²SCAN-D4": 110.8, "LC-ωPBE-D3(BJ)": 129.6, "CCSD(T)": 135.2, "ωB97M-V in C-PCM": 124.4}, {"member": "SiF₃–CH=CH₂", "note": "Associative.", "ωB97M-V": 113.0, "PBE0-D3(BJ)": 106.1, "r²SCAN-D4": 93.5, "LC-ωPBE-D3(BJ)": 111.7, "CCSD(T)": 122.7, "ωB97M-V in C-PCM": 111.2}, {"member": "SiF₃–C₆H₅", "note": "Associative.", "ωB97M-V": 117.5, "PBE0-D3(BJ)": 112.6, "r²SCAN-D4": 98.3, "LC-ωPBE-D3(BJ)": 119.4, "ωB97M-V in C-PCM": 112.1}, {"member": "SiF₃–CH₂OH", "note": "Associative.", "ωB97M-V": 125.0, "PBE0-D3(BJ)": 120.5, "r²SCAN-D4": 109.4, "LC-ωPBE-D3(BJ)": 123.6, "CCSD(T)": 133.5, "ωB97M-V in C-PCM": 121.7}, {"member": "SiF₃–CH₂NH₂", "note": "Associative.", "ωB97M-V": 112.6, "PBE0-D3(BJ)": 120.0, "r²SCAN-D4": 108.1, "LC-ωPBE-D3(BJ)": 127.9, "CCSD(T)": 116.7, "ωB97M-V in C-PCM": 107.4}, {"member": "SiF₃–CH₂F", "note": "Associative.", "ωB97M-V": 119.6, "PBE0-D3(BJ)": 117.1, "r²SCAN-D4": 106.1, "LC-ωPBE-D3(BJ)": 120.0, "CCSD(T)": 129.1, "ωB97M-V in C-PCM": 114.7}, {"member": "SiF₃–CH₂Cl", "note": "Associative.", "ωB97M-V": 114.3, "PBE0-D3(BJ)": 111.5, "r²SCAN-D4": 99.8, "LC-ωPBE-D3(BJ)": 117.1, "CCSD(T)": 122.6, "ωB97M-V in C-PCM": 110.2}, {"member": "SiF₃–CF₃", "note": "Associative.", "ωB97M-V": 117.2, "PBE0-D3(BJ)": 114.3, "r²SCAN-D4": 113.5, "LC-ωPBE-D3(BJ)": 123.3, "ωB97M-V in C-PCM": 114.3}], "agreement": {"margin": 4.0, "all methods": {"on_each_member's_sign": {"agree": 9, "disagree": 0}, "on_each_pair's_order": {"agree": 11, "disagree": 7, "too_close_to_tell": 18}}, "PBE0-D3(BJ) against ωB97M-V": {"on_each_member's_sign": {"agree": 9, "disagree": 0}, "on_each_pair's_order": {"agree": 20, "disagree": 2, "too_close_to_tell": 14}, "mean_difference": -2.0, "mean_absolute_difference_as_percent_of_the_mean_size": 3.1, "mean_absolute_difference_in_changes_between_members_as_percent_of_their_mean_size": 66.5}, "r²SCAN-D4 against ωB97M-V": {"on_each_member's_sign": {"agree": 9, "disagree": 0}, "on_each_pair's_order": {"agree": 16, "disagree": 2, "too_close_to_tell": 18}, "mean_difference": -13.5, "mean_absolute_difference_as_percent_of_the_mean_size": 11.3, "mean_absolute_difference_in_changes_between_members_as_percent_of_their_mean_size": 94.6}, "LC-ωPBE-D3(BJ) against ωB97M-V": {"on_each_member's_sign": {"agree": 9, "disagree": 0}, "on_each_pair's_order": {"agree": 16, "disagree": 4, "too_close_to_tell": 16}, "mean_difference": 3.28, "mean_absolute_difference_as_percent_of_the_mean_size": 3.3, "mean_absolute_difference_in_changes_between_members_as_percent_of_their_mean_size": 79.6}, "ωB97M-V in C-PCM against ωB97M-V": {"on_each_member's_sign": {"agree": 9, "disagree": 0}, "on_each_pair's_order": {"agree": 22, "disagree": 0, "too_close_to_tell": 14}, "mean_difference": -3.56, "mean_absolute_difference_as_percent_of_the_mean_size": 3.0, "mean_absolute_difference_in_changes_between_members_as_percent_of_their_mean_size": 25.1}, "CCSD(T) against ωB97M-V": {"on_each_member's_sign": {"agree": 7, "disagree": 0}, "on_each_pair's_order": {"agree": 15, "disagree": 0, "too_close_to_tell": 6}, "mean_difference": 8.23, "mean_absolute_difference_as_percent_of_the_mean_size": 6.9, "mean_absolute_difference_in_changes_between_members_as_percent_of_their_mean_size": 24.8}}}, {"quantity": "the path's highest free energy above the separate reactants at 25 °C, in kJ/mol", "methods_and_checks": ["Each cluster is a free molecule, whose name gives the bond that breaks after a dash, or as atoms 1 and 2 of its SMILES, and one step's rate isn't a film's etch rate. The functionals' values are def2-TZVPD single points by PySCF 2.15.1, in SMD water unless another continuum is named, on B3LYP-D4's structures, which a learned potential proposed, and with B3LYP-D4's vibrations. Any CCSD(T) is Psi4 1.11's DLPNO, with MP2's correction to the basis limit and ωB97M-V's solvation. The separate reactants are the cluster alone, and the etchant with its waters, each at 1 mol/L but for water, which is pure. Every method's barrier is along the path whose top is the lowest found by ωB97M-V, though it may start from a minimum beside that path, and every method's highest free energy is on that same path, which needn't be the lowest by the other methods. These calculations missed their check against measurements. ωB97M-V's barriers are 13 kJ/mol (17%) off on average for molecules in water, and order 49 of 53 clearly different pairs rightly, but its differences are about as far off as the measured ones are large. Against films' etch rates it's 27 kJ/mol (30%) off for Si, Ge and their compounds, and 44 (54%) too low for metals' oxides. It orders only 24 of 35 clear pairs of films rightly, and wrongly makes nitride faster than silica in dilute HF, and Ge slower than Si in H₂O₂."], "members": [{"member": "SiF₃–CH₃", "ωB97M-V": 122.4, "PBE0-D3(BJ)": 125.4, "r²SCAN-D4": 107.9, "LC-ωPBE-D3(BJ)": 128.9, "CCSD(T)": 133.6, "ωB97M-V in C-PCM": 116.2}, {"member": "SiF₃–C₂H₅", "ωB97M-V": 122.7, "PBE0-D3(BJ)": 126.5, "r²SCAN-D4": 107.1, "LC-ωPBE-D3(BJ)": 129.6, "CCSD(T)": 133.8, "ωB97M-V in C-PCM": 117.1}, {"member": "SiF₃–CH=CH₂", "ωB97M-V": 97.4, "PBE0-D3(BJ)": 98.9, "r²SCAN-D4": 78.2, "LC-ωPBE-D3(BJ)": 104.4, "CCSD(T)": 108.8, "ωB97M-V in C-PCM": 91.7}, {"member": "SiF₃–C₆H₅", "ωB97M-V": 97.3, "PBE0-D3(BJ)": 100.5, "r²SCAN-D4": 79.6, "LC-ωPBE-D3(BJ)": 105.5, "ωB97M-V in C-PCM": 91.2}, {"member": "SiF₃–CH₂OH", "ωB97M-V": 94.5, "PBE0-D3(BJ)": 95.6, "r²SCAN-D4": 76.6, "LC-ωPBE-D3(BJ)": 100.6, "CCSD(T)": 105.7, "ωB97M-V in C-PCM": 86.8}, {"member": "SiF₃–CH₂NH₂", "ωB97M-V": 69.3, "PBE0-D3(BJ)": 77.9, "r²SCAN-D4": 57.1, "LC-ωPBE-D3(BJ)": 83.5, "CCSD(T)": 78.2, "ωB97M-V in C-PCM": 63.6}, {"member": "SiF₃–CH₂F", "ωB97M-V": 83.6, "PBE0-D3(BJ)": 88.5, "r²SCAN-D4": 69.4, "LC-ωPBE-D3(BJ)": 92.5, "CCSD(T)": 94.8, "ωB97M-V in C-PCM": 77.1}, {"member": "SiF₃–CH₂Cl", "ωB97M-V": 86.9, "PBE0-D3(BJ)": 90.4, "r²SCAN-D4": 72.5, "LC-ωPBE-D3(BJ)": 96.5, "CCSD(T)": 97.7, "ωB97M-V in C-PCM": 78.2}, {"member": "SiF₃–CF₃", "ωB97M-V": 31.1, "PBE0-D3(BJ)": 33.5, "r²SCAN-D4": 28.0, "LC-ωPBE-D3(BJ)": 33.4, "ωB97M-V in C-PCM": 37.6}], "agreement": {"margin": 4.0, "all methods": {"on_each_member's_sign": {"agree": 9, "disagree": 0}, "on_each_pair's_order": {"agree": 31, "disagree": 0, "too_close_to_tell": 5}}, "PBE0-D3(BJ) against ωB97M-V": {"on_each_member's_sign": {"agree": 9, "disagree": 0}, "on_each_pair's_order": {"agree": 31, "disagree": 0, "too_close_to_tell": 5}, "mean_difference": 3.56, "mean_absolute_difference_as_percent_of_the_mean_size": 4.0, "mean_absolute_difference_in_changes_between_members_as_percent_of_their_mean_size": 7.7}, "r²SCAN-D4 against ωB97M-V": {"on_each_member's_sign": {"agree": 9, "disagree": 0}, "on_each_pair's_order": {"agree": 31, "disagree": 0, "too_close_to_tell": 5}, "mean_difference": -14.3, "mean_absolute_difference_as_percent_of_the_mean_size": 16.0, "mean_absolute_difference_in_changes_between_members_as_percent_of_their_mean_size": 15.9}, "LC-ωPBE-D3(BJ) against ωB97M-V": {"on_each_member's_sign": {"agree": 9, "disagree": 0}, "on_each_pair's_order": {"agree": 31, "disagree": 0, "too_close_to_tell": 5}, "mean_difference": 7.74, "mean_absolute_difference_as_percent_of_the_mean_size": 8.7, "mean_absolute_difference_in_changes_between_members_as_percent_of_their_mean_size": 11.4}, "ωB97M-V in C-PCM against ωB97M-V": {"on_each_member's_sign": {"agree": 9, "disagree": 0}, "on_each_pair's_order": {"agree": 31, "disagree": 0, "too_close_to_tell": 5}, "mean_difference": -5.08, "mean_absolute_difference_as_percent_of_the_mean_size": 7.3, "mean_absolute_difference_in_changes_between_members_as_percent_of_their_mean_size": 12.3}, "CCSD(T) against ωB97M-V": {"on_each_member's_sign": {"agree": 7, "disagree": 0}, "on_each_pair's_order": {"agree": 18, "disagree": 0, "too_close_to_tell": 3}, "mean_difference": 10.8, "mean_absolute_difference_as_percent_of_the_mean_size": 11.2, "mean_absolute_difference_in_changes_between_members_as_percent_of_their_mean_size": 3.4}}}]}